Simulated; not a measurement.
{"formula": "Nb3WS6", "space_group": "P6_322", "property": "orbital make-up of the electronic states", "method": {"name": "r²SCAN, with Löwdin's projections of the states", "program": "our DFT code", "known_error": "In our tests on 61 crystals, our DFT code and VASP agreed within 0.05 eV on a centre and 1 point on a share nine times in ten, but another choice of orbitals often changes a share by 10 to 60% of itself, and typically moves a centre by 0.1 eV, or by 0.3 for an early metal's d and 0.7 for a metal's p."}, "notes": ["Our DFT code projects the states on free atoms' orbitals, made orthogonal by Löwdin's method, and our own script averages over energy, so counts and shares are approximate.", "A shell's centre is the mean energy of the middle 80% of its filled states, over all its element's atoms, and its marks are the means around their 10% and 90% points. Its count includes its share of the bonds, so a formally empty shell has one too.", "Energies are from the Fermi level, and states are counted down to −17 eV. A shell may have gaps between its marks, so its centre is a mean and needn't be a level. Weight in a distant band can pull a mark far out, and the centre too.", "Densities of states are of both spins, and are converged to about 5%, except beside narrow peaks and in dips. Those at the Fermi level are averaged over about 0.1 eV, so beside a steep edge they take in its tail.", "The rest of the states lies in shells that aren't named, such as most elements' outer s, or in no orbital, as between the atoms. Most metals' empty p shells aren't projected on, so their neighbours' counts and shares take in part of that weight.", "These states are calculated without spin–orbit coupling, which would split W 5d.", "The remaining notes are on the crystal's structure and ground state.", "The magnetic orders were compared without spin–orbit coupling, which is strong on W, and can change which is lowest.", "r²SCAN can give a metal moments that are too large, or that the real one lacks, and can choose the wrong order."], "caution": "The crystal's structure or ground state is in some doubt; see the notes after the results.", "values": {"filled_shells": {"Nb 4d": {"electrons_per_atom": 4.2, "centre_eV": -3.71, "lower_mark_eV": null, "upper_mark_eV": -1.1}, "W 5d": {"electrons_per_atom": 5.0, "centre_eV": -3.32, "lower_mark_eV": null, "upper_mark_eV": -0.3}, "S 3p": {"electrons_per_atom": 4.4, "centre_eV": -4.88, "lower_mark_eV": -6.9, "upper_mark_eV": -2.9}}, "states_at_the_fermi_level_per_eV_per_atom": 0.18, "mean_states_per_eV_per_atom_in_ranges_from_the_fermi_level": {"−1.5 to 0 eV": 0.4, "−0.3 to 0 eV": 0.28, "0 to 0.3 eV": 0.32, "0 to 1.5 eV": 0.43}, "shares_at_the_fermi_level_percent": {"W 5d": 54, "Nb 4d": 28, "S 3p": 11, "the rest": 7}, "states_at_the_fermi_level_per_eV_per_atom_of_its_element": {"Nb 4d": 0.17, "W 5d": 0.96, "S 3p": 0.034}}, "structure": {"cell": {"a": 5.79, "c": 12.242}, "sites": [["Nb", "2a", 0, 0, 0], ["Nb", "4f", "1/3", "2/3", 0.5038], ["W", "2c", "1/3", "2/3", 0.25], ["S", "12i", 0.0048, 0.336, 0.1288]], "relaxed_in": "r²SCAN", "starting_structure": "a guess, made by putting other elements into another crystal's structure, and relaxing or resizing it with learned potentials"}, "ground_state": {"method": "r²SCAN", "program": "our DFT code", "energy_above_hull_meV_per_atom": 90, "magnetic_order": "antiferromagnetic"}, "notes_on_the_results": {"notes": ["Part of Nb 4d lies far down, among the s bands, which pull its lower mark down to −9.7 eV, so that isn't given as a value.", "Part of W 5d lies far down, among the s bands, which pull its lower mark down to −8.9 eV, so that isn't given as a value.", "Within 1.5 eV of the Fermi level the density of states, per eV and atom and averaged over about 0.1 eV, is highest (0.80) at the lower end of that range. Within 1.5 eV of the Fermi level it is lowest (0.18) at the Fermi level.", "The remaining notes are on the crystal's structure and ground state.", "The ground state's bands, in r²SCAN, touch or overlap only slightly, and that functional can close a real gap."]}, "run_times": {"this_property": ["Our DFT code, r²SCAN single point with density of states (40 atoms, 72 k-points, 504-point k-mesh for the density of states, spin-polarised): 38 min on 16 vCPUs (Intel Xeon)."]}}